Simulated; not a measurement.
{"formula": "YAlTiO5", "space_group": "Pbam", "property": "infrared spectrum", "method": {"name": "r²SCAN, from the harmonic vibrations at Γ and the Born charges", "program": "dft", "known_error": "In our tests of r²SCAN on 200 measured infrared and Raman lines of 41 crystals, half of the frequencies were within 1.6% and nine in ten within 7%, soft ones worst, but no intensity was compared with a measurement."}, "notes": ["By symmetry, the optical modes are 13Ag + 13B1g + 11B2g + 11B3g, seen in Raman spectra alone; 8B1u + 14B2u + 14B3u, seen in infrared spectra alone; and 9Au, seen in neither.", "Only a few kinds of bond are examined in naming a mode's motion, so it may also stretch others.", "The lines are at their harmonic, transverse frequencies. Stability away from Γ wasn't calculated. Intensities are areas, averaged over directions and for a mole of the formula as it's written. A relative one has the largest as 100, and is null where symmetry forbids the line. Brackets give the direction of the field that is absorbed. Only the main shares of the kinetic energy are given.", "The remaining notes are on the crystal's structure and ground state.", "In a wide-gap oxide of Ti, V, Nb, Ta, Mo or W, the gap in r²SCAN is typically 0 to 15% below the measured edge of absorption, by our tests."], "caution": "Some of these results are doubtful; see the notes after them.", "structure": {"cell": {"a": 7.351, "b": 8.407, "c": 5.659}, "sites": [["Y", "4g", 0.1411, 0.3296, 0], ["Al", "4e", 0, 0, 0.243], ["Ti", "4h", 0.1236, 0.6464, 0.5], ["O", "4f", 0, 0.5, 0.2775], ["O", "4g", 0.1599, 0.0583, 0], ["O", "4h", 0.1496, 0.0723, 0.5], ["O", "8i", 0.1084, 0.7945, 0.2511]], "relaxed_in": "r²SCAN", "starting_structure": "a guess, made by putting other elements into another crystal's structure, and relaxing or resizing it with learned potentials"}, "values": {"infrared_active_lines": 36, "strongest_line_cm-1": 470, "its_intensity_km_per_mol": 1022, "total_intensity_km_per_mol": 8270, "highest_polar_longitudinal_frequency_cm-1": 866, "lines": [{"frequency_cm-1": 118, "symmetry": "B2u (∥ b)", "relative_intensity": 2, "raman_active": false, "kinetic_energy": "Y 42%, O 39%"}, {"frequency_cm-1": 132, "symmetry": "B2g", "relative_intensity": null, "raman_active": true, "kinetic_energy": "Y 74%"}, {"frequency_cm-1": 143, "symmetry": "Ag", "relative_intensity": null, "raman_active": true, "kinetic_energy": "Y 93%"}, {"frequency_cm-1": 152, "symmetry": "B3g", "relative_intensity": null, "raman_active": true, "kinetic_energy": "Y 95%"}, {"frequency_cm-1": 152, "symmetry": "B3u (∥ a)", "relative_intensity": 2, "raman_active": false, "kinetic_energy": "Y 59%, O 19%"}, {"frequency_cm-1": 162, "symmetry": "Au", "relative_intensity": null, "raman_active": false, "kinetic_energy": "Y 88%"}, {"frequency_cm-1": 165, "symmetry": "B1g", "relative_intensity": null, "raman_active": true, "kinetic_energy": "Y 69%, O 26%"}, {"frequency_cm-1": 173, "symmetry": "Ag", "relative_intensity": null, "raman_active": true, "kinetic_energy": "Y 74%, O 16%"}, {"frequency_cm-1": 175, "symmetry": "Au", "relative_intensity": null, "raman_active": false, "kinetic_energy": "O 54%, Al 40%"}, {"frequency_cm-1": 176, "symmetry": "B3g", "relative_intensity": null, "raman_active": true, "kinetic_energy": "O 87%"}, {"frequency_cm-1": 178, "symmetry": "B3u (∥ a)", "relative_intensity": 19, "raman_active": false, "kinetic_energy": "Y 44%, Ti 30%, O 21%"}, {"frequency_cm-1": 186, "symmetry": "B1u (∥ c)", "relative_intensity": 28, "raman_active": false, "kinetic_energy": "Y 41%, O 36%, Al 23%"}, {"frequency_cm-1": 191, "symmetry": "B2u (∥ b)", "relative_intensity": 5, "raman_active": false, "kinetic_energy": "Y 51%, O 24%, Ti 23%"}, {"frequency_cm-1": 193, "symmetry": "B3u (∥ a)", "relative_intensity": 7, "raman_active": false, "kinetic_energy": "Y 43%, Ti 38%, O 15%"}, {"frequency_cm-1": 210, "symmetry": "B2u (∥ b)", "relative_intensity": 5, "raman_active": false, "kinetic_energy": "Y 53%, O 21%, Ti 20%"}, {"frequency_cm-1": 211, "symmetry": "B2g", "relative_intensity": null, "raman_active": true, "kinetic_energy": "O 78%"}, {"frequency_cm-1": 219, "symmetry": "B1g", "relative_intensity": null, "raman_active": true, "kinetic_energy": "O 65%, Y 23%"}, {"frequency_cm-1": 233, "symmetry": "B3g", "relative_intensity": null, "raman_active": true, "kinetic_energy": "Ti 59%, O 30%"}, {"frequency_cm-1": 235, "symmetry": "B1g", "relative_intensity": null, "raman_active": true, "kinetic_energy": "Y 91%"}, {"frequency_cm-1": 237, "symmetry": "B3u (∥ a)", "relative_intensity": 1, "raman_active": false, "kinetic_energy": "O 83%"}, {"frequency_cm-1": 241, "symmetry": "B2g", "relative_intensity": null, "raman_active": true, "kinetic_energy": "Ti 45%, O 34%"}, {"frequency_cm-1": 243, "symmetry": "Au", "relative_intensity": null, "raman_active": false, "kinetic_energy": "O 55%, Ti 30%"}, {"frequency_cm-1": 246, "symmetry": "Ag", "relative_intensity": null, "raman_active": true, "kinetic_energy": "O 70%, Y 25%"}, {"frequency_cm-1": 250, "symmetry": "B2u (∥ b)", "relative_intensity": 0, "raman_active": false, "kinetic_energy": "O 50%, Ti 39%"}, {"frequency_cm-1": 286, "symmetry": "B1u (∥ c)", "relative_intensity": 25, "raman_active": false, "kinetic_energy": "O 56%, Al 20%, Ti 16%"}, {"frequency_cm-1": 289, "symmetry": "Ag", "relative_intensity": null, "raman_active": true, "kinetic_energy": "Ti 67%, O 33%"}, {"frequency_cm-1": 289, "symmetry": "B2g", "relative_intensity": null, "raman_active": true, "kinetic_energy": "O 69%, Al 21%"}, {"frequency_cm-1": 297, "symmetry": "B2u (∥ b)", "relative_intensity": 9, "raman_active": false, "kinetic_energy": "O 69%, Ti 16%"}, {"frequency_cm-1": 303, "symmetry": "B3g", "relative_intensity": null, "raman_active": true, "kinetic_energy": "O 74%, Al 23%"}, {"frequency_cm-1": 305, "symmetry": "B1g", "relative_intensity": null, "raman_active": true, "kinetic_energy": "Ti 54%, O 40%"}, {"frequency_cm-1": 308, "symmetry": "B3g", "relative_intensity": null, "raman_active": true, "kinetic_energy": "O 65%, Al 22%"}, {"frequency_cm-1": 312, "symmetry": "Au", "relative_intensity": null, "raman_active": false, "kinetic_energy": "O 86%"}, {"frequency_cm-1": 313, "symmetry": "B3u (∥ a)", "relative_intensity": 3, "raman_active": false, "kinetic_energy": "O 62%, Al 18%, Ti 18%"}, {"frequency_cm-1": 315, "symmetry": "B1u (∥ c)", "relative_intensity": 4, "raman_active": false, "kinetic_energy": "O 78%"}, {"frequency_cm-1": 342, "symmetry": "B2g", "relative_intensity": null, "raman_active": true, "kinetic_energy": "O 54%, Al 44%"}, {"frequency_cm-1": 345, "symmetry": "B1g", "relative_intensity": null, "raman_active": true, "kinetic_energy": "Ti 51%, O 44%"}, {"frequency_cm-1": 351, "symmetry": "Ag", "relative_intensity": null, "raman_active": true, "kinetic_energy": "O 82%, Ti 17%"}, {"frequency_cm-1": 351, "symmetry": "B2u (∥ b)", "relative_intensity": 30, "raman_active": false, "kinetic_energy": "O 73%, Al 18%"}, {"frequency_cm-1": 367, "symmetry": "Au", "relative_intensity": null, "raman_active": false, "kinetic_energy": "O 90%"}, {"frequency_cm-1": 371, "symmetry": "B3u (∥ a)", "relative_intensity": 0, "raman_active": false, "kinetic_energy": "O 71%, Al 23%"}, {"frequency_cm-1": 371, "symmetry": "B3g", "relative_intensity": null, "raman_active": true, "kinetic_energy": "O 66%, Al 33%", "motion": "stretches Al–O"}, {"frequency_cm-1": 376, "symmetry": "B2g", "relative_intensity": null, "raman_active": true, "kinetic_energy": "O 77%, Al 22%", "motion": "stretches Al–O"}, {"frequency_cm-1": 394, "symmetry": "Ag", "relative_intensity": null, "raman_active": true, "kinetic_energy": "Ti 55%, O 39%"}, {"frequency_cm-1": 394, "symmetry": "B1u (∥ c)", "relative_intensity": 3, "raman_active": false, "kinetic_energy": "O 95%"}, {"frequency_cm-1": 398, "symmetry": "B2g", "relative_intensity": null, "raman_active": true, "kinetic_energy": "O 64%, Al 32%"}, {"frequency_cm-1": 399, "symmetry": "B3g", "relative_intensity": null, "raman_active": true, "kinetic_energy": "O 54%, Al 45%"}, {"frequency_cm-1": 401, "symmetry": "B2u (∥ b)", "relative_intensity": 46, "raman_active": false, "kinetic_energy": "O 73%"}, {"frequency_cm-1": 405, "symmetry": "B3u (∥ a)", "relative_intensity": 41, "raman_active": false, "kinetic_energy": "O 78%, Ti 16%"}, {"frequency_cm-1": 424, "symmetry": "B3u (∥ a)", "relative_intensity": 0, "raman_active": false, "kinetic_energy": "O 75%, Ti 16%"}, {"frequency_cm-1": 425, "symmetry": "B2u (∥ b)", "relative_intensity": 83, "raman_active": false, "kinetic_energy": "O 62%, Al 32%"}, {"frequency_cm-1": 426, "symmetry": "B1g", "relative_intensity": null, "raman_active": true, "kinetic_energy": "O 61%, Ti 39%"}, {"frequency_cm-1": 451, "symmetry": "Au", "relative_intensity": null, "raman_active": false, "kinetic_energy": "O 82%, Ti 18%", "motion": "stretches Ti–O"}, {"frequency_cm-1": 451, "symmetry": "B1g", "relative_intensity": null, "raman_active": true, "kinetic_energy": "O 94%"}, {"frequency_cm-1": 457, "symmetry": "Ag", "relative_intensity": null, "raman_active": true, "kinetic_energy": "O 97%"}, {"frequency_cm-1": 463, "symmetry": "B3u (∥ a)", "relative_intensity": 1, "raman_active": false, "kinetic_energy": "O 64%, Al 34%", "motion": "stretches Al–O and Ti–O"}, {"frequency_cm-1": 467, "symmetry": "B2u (∥ b)", "relative_intensity": 86, "raman_active": false, "kinetic_energy": "O 76%, Al 22%"}, {"frequency_cm-1": 470, "symmetry": "B3g", "relative_intensity": null, "raman_active": true, "kinetic_energy": "Al 49%, O 40%", "motion": "stretches Al–O"}, {"frequency_cm-1": 470, "symmetry": "B1u (∥ c)", "relative_intensity": 100, "raman_active": false, "kinetic_energy": "O 58%, Ti 41%", "motion": "stretches Ti–O"}, {"frequency_cm-1": 476, "symmetry": "Ag", "relative_intensity": null, "raman_active": true, "kinetic_energy": "O 89%"}, {"frequency_cm-1": 484, "symmetry": "B2g", "relative_intensity": null, "raman_active": true, "kinetic_energy": "Al 50%, O 35%", "motion": "stretches Al–O"}, {"frequency_cm-1": 498, "symmetry": "B1u (∥ c)", "relative_intensity": 10, "raman_active": false, "kinetic_energy": "O 81%, Al 17%", "motion": "stretches Al–O"}, {"frequency_cm-1": 503, "symmetry": "Ag", "relative_intensity": null, "raman_active": true, "kinetic_energy": "Al 61%, O 33%"}, {"frequency_cm-1": 507, "symmetry": "Au", "relative_intensity": null, "raman_active": false, "kinetic_energy": "O 59%, Al 41%", "motion": "stretches Al–O"}, {"frequency_cm-1": 509, "symmetry": "B2u (∥ b)", "relative_intensity": 2, "raman_active": false, "kinetic_energy": "O 89%"}, {"frequency_cm-1": 513, "symmetry": "B3u (∥ a)", "relative_intensity": 6, "raman_active": false, "kinetic_energy": "O 97%"}, {"frequency_cm-1": 514, "symmetry": "B2g", "relative_intensity": null, "raman_active": true, "kinetic_energy": "O 97%", "motion": "stretches Ti–O"}, {"frequency_cm-1": 515, "symmetry": "B1g", "relative_intensity": null, "raman_active": true, "kinetic_energy": "O 96%"}, {"frequency_cm-1": 517, "symmetry": "B1u (∥ c)", "relative_intensity": 76, "raman_active": false, "kinetic_energy": "O 76%, Al 23%", "motion": "stretches Al–O"}, {"frequency_cm-1": 524, "symmetry": "B3g", "relative_intensity": null, "raman_active": true, "kinetic_energy": "O 98%", "motion": "stretches Ti–O"}, {"frequency_cm-1": 536, "symmetry": "Au", "relative_intensity": null, "raman_active": false, "kinetic_energy": "O 72%, Ti 27%", "motion": "stretches Ti–O"}, {"frequency_cm-1": 552, "symmetry": "B3u (∥ a)", "relative_intensity": 92, "raman_active": false, "kinetic_energy": "O 49%, Al 48%", "motion": "stretches Al–O"}, {"frequency_cm-1": 558, "symmetry": "B1g", "relative_intensity": null, "raman_active": true, "kinetic_energy": "Al 74%, O 21%"}, {"frequency_cm-1": 561, "symmetry": "B2g", "relative_intensity": null, "raman_active": true, "kinetic_energy": "O 89%", "motion": "stretches Al–O"}, {"frequency_cm-1": 571, "symmetry": "Ag", "relative_intensity": null, "raman_active": true, "kinetic_energy": "O 78%, Al 16%", "motion": "stretches Ti–O and Al–O"}, {"frequency_cm-1": 572, "symmetry": "B2u (∥ b)", "relative_intensity": 4, "raman_active": false, "kinetic_energy": "O 69%, Al 27%", "motion": "stretches Al–O and Ti–O"}, {"frequency_cm-1": 576, "symmetry": "B3g", "relative_intensity": null, "raman_active": true, "kinetic_energy": "O 92%", "motion": "stretches Al–O"}, {"frequency_cm-1": 609, "symmetry": "B1g", "relative_intensity": null, "raman_active": true, "kinetic_energy": "O 90%", "motion": "stretches Al–O"}, {"frequency_cm-1": 617, "symmetry": "B2g", "relative_intensity": null, "raman_active": true, "kinetic_energy": "O 93%", "motion": "stretches Ti–O"}, {"frequency_cm-1": 617, "symmetry": "B3g", "relative_intensity": null, "raman_active": true, "kinetic_energy": "O 90%", "motion": "stretches Ti–O"}, {"frequency_cm-1": 636, "symmetry": "B1g", "relative_intensity": null, "raman_active": true, "kinetic_energy": "O 84%", "motion": "stretches Ti–O"}, {"frequency_cm-1": 644, "symmetry": "B2u (∥ b)", "relative_intensity": 16, "raman_active": false, "kinetic_energy": "O 63%, Al 27%"}, {"frequency_cm-1": 652, "symmetry": "Ag", "relative_intensity": null, "raman_active": true, "kinetic_energy": "O 88%", "motion": "stretches Al–O"}, {"frequency_cm-1": 666, "symmetry": "Au", "relative_intensity": null, "raman_active": false, "kinetic_energy": "O 95%", "motion": "stretches Al–O and Ti–O"}, {"frequency_cm-1": 671, "symmetry": "B1u (∥ c)", "relative_intensity": 29, "raman_active": false, "kinetic_energy": "O 87%", "motion": "stretches Ti–O and Al–O"}, {"frequency_cm-1": 677, "symmetry": "B3u (∥ a)", "relative_intensity": 26, "raman_active": false, "kinetic_energy": "O 66%, Al 18%, Ti 15%", "motion": "stretches Ti–O"}, {"frequency_cm-1": 730, "symmetry": "B3u (∥ a)", "relative_intensity": 15, "raman_active": false, "kinetic_energy": "O 79%, Ti 19%", "motion": "stretches Ti–O"}, {"frequency_cm-1": 731, "symmetry": "B2u (∥ b)", "relative_intensity": 12, "raman_active": false, "kinetic_energy": "O 71%, Ti 22%", "motion": "stretches Ti–O"}, {"frequency_cm-1": 733, "symmetry": "Ag", "relative_intensity": null, "raman_active": true, "kinetic_energy": "O 81%", "motion": "stretches Ti–O"}, {"frequency_cm-1": 778, "symmetry": "B1g", "relative_intensity": null, "raman_active": true, "kinetic_energy": "O 88%", "motion": "stretches Ti–O"}, {"frequency_cm-1": 787, "symmetry": "B2u (∥ b)", "relative_intensity": 0, "raman_active": false, "kinetic_energy": "O 89%", "motion": "stretches Ti–O"}, {"frequency_cm-1": 788, "symmetry": "B3u (∥ a)", "relative_intensity": 25, "raman_active": false, "kinetic_energy": "O 88%", "motion": "stretches Ti–O and Al–O"}, {"frequency_cm-1": 869, "symmetry": "Ag", "relative_intensity": null, "raman_active": true, "kinetic_energy": "O 89%", "motion": "stretches Ti–O"}, {"frequency_cm-1": 909, "symmetry": "B1g", "relative_intensity": null, "raman_active": true, "kinetic_energy": "O 83%, Ti 16%", "motion": "stretches Ti–O"}]}, "ground_state": {"method": "r²SCAN", "program": "dft", "energy_above_hull_meV_per_atom": 0, "magnetic_order": "none"}, "notes_on_the_results": {"notes": ["The second strongest line, at 552 cm⁻¹, is 92% as strong as the strongest, so a small error could make them change places.", "The Born charges, as means over directions and each element's atoms, are 3.94 for Y, 3.32 for Al, 4.26 for Ti and −2.30 for O. A line's dipole needn't follow from the mean Born charges, since their principal values run from −3.62 to −1.30 for O."]}, "run_times": {"this_property": ["r²SCAN DFPT Γ-point phonons, permittivity and Born charges with their ground state (32 atoms, 24 k-points, further k-points of its own for the field's response): 66 s on 16 vCPUs (AMD EPYC)."]}}